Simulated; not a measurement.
{"material": "F-43m AlP(110) on P-4m2 AlInP₂(112) [zincblende (110)]", "family": "junctions of semiconductors and insulators", "design": {"substrate": "AlInP2", "film": "AlP", "fit": 1}, "method": "One abrupt interface between two stoichiometric slabs in vacuum, at 0 K, with the film strained to the substrate. Indices are on the axes of each space group's standard setting. Each crystal was relaxed beforehand in r²SCAN+rVV10 in VASP. The learned potential PET-MAD ranked its faces and endings, and with D3 chose the arrangement, and but for magnetic metals and some other magnets set the film's thinning and inner displacements and each slab's far face, which DFT holds as they are. r²SCAN+rVV10 in our DFT code (PAW, 480 eV, dipole correction) relaxed up to 6 Å on each side of the interface, and the same atoms of each slab alone, for up to three pairs of endings. The values are those of the pair with the highest work of separation less the cost of its two cuts, which is the potential's less what the bare slabs gain in DFT. Band edges are those of the unstrained bulk crystals in HSE06, plus any spin–orbit shift from r²SCAN in VASP, lined up by the atoms' potentials in each slab's middle, and followed to the interface along any field there.", "check_against_measurements": {"summary": "The valence offsets were compared with published measurements on 103 pairs, whatever face was measured, and the conduction offsets on 40, many of them derived from measured gaps. They were 0.91 and 0.93 eV off (root mean square). Half of the valence offsets were within 0.38 eV, but 19 missed by over 1 eV, and the worst by 3.9 eV. Sorted afterwards, those with a face that is said to be made neutral by a partly filled plane, or with a warning of a field, did no better than predicting no change, and those with a gap of over 6 eV were about 1.2 eV off. The work and the dipole are unchecked. About a fifth of the library was added after this comparison: most of its magnets, ordered alloys and semimetals, every crystal of over 24 atoms, and those with Pr, Nd or a noble gas.", "properties": {"valence offset": {"bar": "missed, with a mean error in a change of 0.92 eV, against a bar of 0.35 and 1.76 for predicting no change", "least_change_taken_as_resolved": "0.95 eV"}, "conduction offset": {"bar": "missed, with a mean error in a change of 0.70 eV, against a bar of 0.35 and 1.42 for predicting no change", "least_change_taken_as_resolved": "0.95 eV"}}}, "known_limit": "Our DFT code often warns that a k-mesh, which is shifted off Γ, lacks the crystal's symmetry. For 107 bulk crystals with that warning, the HSE06 gaps were within 0.1 eV of VASP's. Its effect on the slabs is untested.", "warnings": ["AlInP₂ is a small ordered cell, which stands for a crystal whose mixed atoms are usually disordered. Its gap and band edges may differ from a random one's by a few tenths of an eV.", "Nothing tests how far the two crystals would react in time, or whether this interface could be grown. Other faces, endings or oxygen contents can give very different values."], "substrate": {"formula": "AlInP2", "space_group": "P-4m2", "lattice_lengths_A": [4.0, 4.0, 5.688], "face": "(112)", "cells_in_the_ending": 1, "outer_planes_before_relaxing": "AlInP₂, AlInP₂ at 2.1 Å", "on_the_relaxed_bare_face": "each element's outermost atom lies at a depth of 0.0 Å for P, 0.7 Å for In and 0.7 Å for Al", "hse06_gap_eV": 2.19, "r2scan_rvv10_gap_without_spin_orbit_coupling_eV": 1.84, "spin_orbit_coupling_included": true, "bare_ionisation_energy_eV": 5.84, "bare_electron_affinity_eV": 3.65}, "film": {"formula": "AlP", "space_group": "F-43m", "lattice_lengths_A": [5.464, 5.464, 5.464], "face": "(110)", "cells_in_the_ending": 1, "outer_planes_before_relaxing": "AlP, AlP at 1.9 Å", "on_the_relaxed_bare_face": "each element's outermost atom lies at a depth of 0.0 Å for P and 0.6 Å for Al", "note": "The lattice lengths are the unstrained crystal's, and the bare levels the strained film's.", "hse06_gap_eV": 2.27, "r2scan_rvv10_gap_without_spin_orbit_coupling_eV": 1.86, "spin_orbit_coupling_included": false, "bare_ionisation_energy_eV": 6.48, "bare_electron_affinity_eV": 4.22}, "fit": "2 cells of AlP(110) on 1 of AlInP₂(112), with [001] along [1-10], in 45.4 Å² and 76 atoms; the film is strained by +3.8% and +3.5% in the plane and −1.7% along its normal", "values": {"valence_offset_eV": -0.54, "conduction_offset_eV": -0.46, "work_of_separation_J_per_m2": 2.12, "shortest_distance_across_A": 2.37, "interface_dipole_eV": 0.1, "alignment": "staggered (type II), with the lower conduction edge in AlP and the higher valence edge in AlInP₂"}, "standard_errors": {}, "definitions": {"valence_offset_eV": "The film's valence edge less the substrate's.", "conduction_offset_eV": "The film's conduction edge less the substrate's.", "work_of_separation_J_per_m2": "The energy to part the interface into two relaxed slabs, with the film still strained.", "shortest_distance_across_A": "The shortest distance between an atom of the substrate and one of the film.", "interface_dipole_eV": "How far joining raises the film's levels against the substrate's, from where a common vacuum level puts them."}, "search": ["the learned potential PET-MAD, with D3's dispersion, relaxed 32 placings, and has a work of separation of 2.08 J/m² for this one", "AlInP₂ ends, before relaxing and in one cell of its face, in AlInP₂, AlInP₂ at 2.1 Å", "AlP ends, before relaxing and in one cell of its face, in AlP, AlP at 1.9 Å", "AlInP₂'s indices are on its ordered cell's axes, and its (112) is the (110) face of its parent zincblende"], "other_endings": [], "bonding": "shortest distance across 2.37 Å (Al–P, the film's atom first); contacts within 1.17 times their covalent radii and 0.7 Å of both atoms' shortest: Al–P 4.4 per nm² at 2.37 Å, P–Al 2.2 per nm² at 2.40 Å, P–In 2.2 per nm² at 2.54 Å", "structure": {"cell_A": [[5.656, 0.0, 0.0], [0.0, 8.022, 0.0], [0.0, 0.0, 50.4]], "symbols": "P In Al P P In Al P P In Al P P In Al P P In Al P P In Al P P In Al P P In Al P P In Al P Al P Al P Al P Al P Al P Al P Al P Al P Al P Al P Al P Al P Al P Al P Al P Al P Al P Al P Al P Al P", "substrate_atoms": 36, "positions_from_the_learned_potential_A": [[4.18, 5.84, 7.49], [5.26, 7.99, 8.17], [5.23, 3.91, 8.22], [3.98, 2.04, 7.65], [1.39, 3.85, 9.69], [2.83, 5.94, 9.67], [2.82, 1.95, 9.71], [1.42, 0.02, 9.88], [4.22, 1.86, 11.67], [5.63, 3.96, 11.81], [5.64, 7.96, 11.8], [4.2, 6.05, 11.84], [1.41, 7.88, 13.69], [2.83, 1.95, 13.78], [2.83, 5.96, 13.78], [1.41, 4.05, 13.87], [4.24, 5.88, 15.7], [5.66, 7.98, 15.79], [-0.0, 3.97, 15.79], [4.24, 2.05, 15.88], [1.41, 3.89, 17.7], [2.83, 5.98, 17.79], [2.83, 1.97, 17.79], [1.41, 0.06, 17.88], [4.24, 1.88, 19.7], [5.66, 3.97, 19.8], [5.65, 7.99, 19.79], [4.25, 6.08, 19.89], [1.41, 7.9, 21.69], [2.83, 1.97, 21.81], [2.83, 5.99, 21.8], [1.42, 4.08, 21.88], [4.18, 5.9, 23.77], [0.01, 7.96, 23.81], [0.02, 4.02, 23.81], [4.3, 2.08, 23.86], [5.3, 3.99, 42.34], [4.22, 1.98, 42.91], [2.87, 1.98, 40.96], [1.5, 3.98, 40.9], [0.04, 3.98, 38.98], [4.3, 1.98, 39.01], [2.88, 1.98, 37.1], [1.51, 3.98, 37.1], [0.06, 3.98, 35.2], [4.33, 1.98, 35.2], [2.88, 1.98, 33.3], [1.51, 3.98, 33.3], [0.06, 3.98, 31.41], [4.33, 1.98, 31.41], [2.88, 1.98, 29.52], [1.51, 3.99, 29.51], [0.04, 3.98, 27.63], [4.33, 1.98, 27.63], [2.87, 2.02, 25.75], [1.46, 3.99, 25.72], [5.3, 8.0, 42.34], [4.22, 5.99, 42.91], [2.87, 5.99, 40.96], [1.5, 7.99, 40.9], [0.04, 8.0, 38.98], [4.3, 5.99, 39.01], [2.88, 5.99, 37.1], [1.51, 7.99, 37.1], [0.06, 7.99, 35.2], [4.33, 5.99, 35.2], [2.88, 5.99, 33.3], [1.51, 7.99, 33.3], [0.06, 7.99, 31.41], [4.33, 5.99, 31.41], [2.89, 5.99, 29.51], [1.51, 8.0, 29.52], [0.06, 8.0, 27.63], [4.34, 5.99, 27.61], [2.86, 5.96, 25.74], [1.58, 8.0, 25.8]], "relaxed_positions_A": [[4.18, 5.84, 7.49], [5.26, 7.99, 8.17], [5.23, 3.91, 8.22], [3.98, 2.04, 7.65], [1.39, 3.85, 9.69], [2.83, 5.94, 9.67], [2.82, 1.95, 9.71], [1.42, 0.02, 9.88], [4.22, 1.86, 11.67], [5.63, 3.96, 11.81], [5.64, 7.96, 11.8], [4.2, 6.05, 11.84], [1.41, 7.88, 13.69], [2.83, 1.95, 13.78], [2.83, 5.96, 13.78], [1.41, 4.05, 13.87], [4.24, 5.88, 15.7], [5.66, 7.98, 15.79], [0.0, 3.97, 15.79], [4.24, 2.05, 15.88], [1.41, 3.89, 17.7], [2.83, 5.98, 17.79], [2.83, 1.97, 17.79], [1.41, 0.06, 17.88], [4.24, 1.88, 19.71], [5.65, 3.97, 19.8], [5.66, 7.99, 19.79], [4.25, 6.08, 19.89], [1.41, 7.9, 21.71], [2.83, 1.97, 21.81], [2.83, 5.99, 21.8], [1.42, 4.08, 21.89], [4.18, 5.89, 23.78], [0.01, 7.96, 23.81], [0.02, 4.02, 23.81], [4.3, 2.08, 23.87], [5.3, 3.99, 42.37], [4.22, 1.98, 42.94], [2.88, 1.98, 40.99], [1.5, 3.99, 40.93], [0.04, 3.99, 39.01], [4.3, 1.98, 39.04], [2.88, 1.98, 37.13], [1.51, 3.99, 37.13], [0.06, 3.99, 35.23], [4.33, 1.98, 35.23], [2.88, 1.98, 33.33], [1.51, 3.99, 33.33], [0.06, 3.99, 31.44], [4.33, 1.98, 31.44], [2.88, 1.98, 29.54], [1.51, 3.99, 29.54], [0.05, 3.99, 27.65], [4.33, 1.99, 27.64], [2.87, 2.02, 25.76], [1.46, 3.99, 25.73], [5.3, 8.0, 42.37], [4.22, 5.99, 42.94], [2.88, 5.99, 40.99], [1.5, 8.0, 40.93], [0.04, 8.0, 39.01], [4.3, 5.99, 39.04], [2.88, 5.99, 37.13], [1.51, 8.0, 37.13], [0.06, 8.0, 35.23], [4.33, 5.99, 35.23], [2.88, 5.99, 33.33], [1.51, 8.0, 33.33], [0.06, 8.0, 31.44], [4.33, 5.99, 31.44], [2.89, 5.99, 29.53], [1.51, 8.0, 29.55], [0.06, 8.0, 27.65], [4.34, 5.99, 27.63], [2.86, 5.96, 25.75], [1.58, 8.0, 25.81]], "largest_force_eV_per_A": 0.023}, "run_times": ["structure search with the learned potential PET-MAD and D3 (76 atoms): 128 s on 16 vCPUs (AMD EPYC).", "r²SCAN+rVV10 potentials and edges of a bulk crystal in our DFT code, 2 runs (2 to 4 atoms): 5 to 12 s each on 16 vCPUs (AMD EPYC).", "HSE06 band edges of a bulk crystal in our DFT code, 2 runs (2 to 4 atoms): 4 to 7 s each on 16 vCPUs (AMD EPYC).", "r²SCAN+rVV10 relaxation of a slab in our DFT code, 3 runs (36 to 76 atoms): 21 to 50 s each on 16 vCPUs (AMD EPYC).", "r²SCAN+rVV10 single point of a slab in our DFT code, 3 runs (36 to 76 atoms): 20 to 53 s each on 16 vCPUs (AMD EPYC)."]}